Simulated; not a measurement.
{"formula": "Y3Mg2Pt3In", "space_group": "Amm2", "property": "orbital make-up of the electronic states", "method": {"name": "r²SCAN, with Löwdin's projections of the states", "program": "our DFT code", "known_error": "In our tests on 61 crystals, our DFT code and VASP agreed within 0.05 eV on a centre and 1 point on a share nine times in ten, but another choice of orbitals often changes a share by 10 to 60% of itself, and typically moves a centre by 0.1 eV, or by 0.3 for an early metal's d and 0.7 for a metal's p."}, "notes": ["Our DFT code projects the states on free atoms' orbitals, made orthogonal by Löwdin's method, and our own script averages over energy, so counts and shares are approximate.", "A shell's centre is the mean energy of the middle 80% of its filled states, over all its element's atoms, and its marks are the means around their 10% and 90% points. Its count includes its share of the bonds, so a formally empty shell has one too.", "Energies are from the Fermi level, and states are counted down to −12 eV, or −17 for Y 4d, In 5s and In 5p. A shell may have gaps between its marks, so its centre is a mean and needn't be a level. Weight in a distant band can pull a mark far out, and the centre too.", "Densities of states are of both spins, and are converged to about 5%, except beside narrow peaks and in dips. Those at the Fermi level are averaged over about 0.1 eV, so beside a steep edge they take in its tail.", "The rest of the states lies in shells that aren't named, such as most elements' outer s, or in no orbital, as between the atoms. Most metals' empty p shells aren't projected on, so their neighbours' counts and shares take in part of that weight.", "The d shell of Y is wide enough to take in part of the neighbours' states, so its weight in the filled states and at the Fermi level can be too high.", "These states are calculated without spin–orbit coupling, which would split In 5p and Pt 5d."], "values": {"filled_shells": {"Y 4d": {"electrons_per_atom": 2.1, "centre_eV": -2.49, "lower_mark_eV": -4.8, "upper_mark_eV": -0.2}, "Pt 5d": {"electrons_per_atom": 9.1, "centre_eV": -3.48, "lower_mark_eV": -4.2, "upper_mark_eV": -2.6}, "In 5s": {"electrons_per_atom": 1.3, "centre_eV": -6.05, "lower_mark_eV": -8.0, "upper_mark_eV": -1.7}, "In 5p": {"electrons_per_atom": 2.5, "centre_eV": -2.79, "lower_mark_eV": -5.6, "upper_mark_eV": -0.3}}, "states_at_the_fermi_level_per_eV_per_atom": 0.67, "mean_states_per_eV_per_atom_in_ranges_from_the_fermi_level": {"−1.5 to 0 eV": 0.44, "−0.3 to 0 eV": 0.68, "0 to 0.3 eV": 0.7, "0 to 1.5 eV": 0.54}, "shares_at_the_fermi_level_percent": {"Y 4d": 50, "In 5p": 13, "Pt 5d": 9, "In 5s": 1, "the rest": 26}, "states_at_the_fermi_level_per_eV_per_atom_of_its_element": {"Y 4d": 1.02, "Pt 5d": 0.18, "In 5s": 0.053, "In 5p": 0.79}}, "structure": {"cell": {"a": 4.018, "b": 12.889, "c": 7.44}, "sites": [["Y", "2a", 0, 0, 0], ["Y", "4d", 0, 0.2027, 0.3788], ["Mg", "4e", 0.5, 0.1232, 0.7095], ["Pt", "2a", 0, 0, 0.5993], ["Pt", "4e", 0.5, 0.1693, 0.0821], ["In", "2b", 0.5, 0, 0.3383]], "relaxed_in": "r²SCAN", "starting_structure": "a guess, made by putting other elements into another crystal's structure, and relaxing or resizing it with learned potentials"}, "ground_state": {"method": "r²SCAN", "program": "our DFT code", "energy_above_hull_meV_per_atom": 5, "magnetic_order": "none"}, "notes_on_the_results": {"notes": ["Within 1.5 eV of the Fermi level the density of states, per eV and atom and averaged over about 0.1 eV, is highest (0.70) at +0.15 eV. It stays above half of that from −0.93 to +1.43 eV. Within 1.5 eV of the Fermi level it is lowest (0.22) at −1.10 eV."]}, "run_times": {"this_property": ["Our DFT code, r²SCAN single point with density of states (9 atoms, 324 k-points, 1,600-point k-mesh for the density of states): 50 s on 16 vCPUs (AMD EPYC)."]}}